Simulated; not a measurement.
{"formula": "La5Pd6In11", "space_group": "Cmmm", "property": "plasma frequency and Fermi velocity", "method": {"name": "r²SCAN", "program": "The DFT code and BoltzTraP2 26.3.1", "known_error": "In our tests on 28 metals, its plasma frequencies missed the measured ones by 13% in the median and were mostly too high, most of all in the magnets Fe and FeSn, at 1.7 and 2.6 times the measured."}, "notes": ["BoltzTraP2 interpolated the bands from 488 irreducible k-points. The sums over the Fermi surface are at 300 K, without spin–orbit coupling. The plasma frequency is Drude's, unscreened. All electrons are taken to have one mean free path λ, which isn't calculated. Correlations that make electrons heavier are left out."], "structure": {"cell": {"a": 15.041, "b": 15.092, "c": 4.575}, "sites": [["La", "2a", 0, 0, 0], ["La", "8q", 0.1388, 0.3279, 0.5], ["Pd", "4i", 0, 0.4033, 0], ["Pd", "8q", 0.0907, 0.1388, 0.5], ["In", "2c", 0.5, 0, 0.5], ["In", "4g", 0.3359, 0, 0], ["In", "4h", 0.2026, 0, 0.5], ["In", "4i", 0, 0.2216, 0], ["In", "8p", 0.1955, 0.1559, 0]], "relaxed_in": "r²SCAN", "starting_structure": "a guess, made by putting other elements into another crystal's structure, and relaxing or resizing it with learned potentials"}, "values": {"plasma_frequency_eV": 2.22, "rms_fermi_velocity_1e5_m_per_s": 3.79, "resistivity_times_mean_free_path_1e-16_ohm_m2": 41.3, "lowest_plasma_frequency_eV": 1.44, "highest_plasma_frequency_eV": 3.11, "resistivity_times_mean_free_path_along_best_axis_1e-16_ohm_m2": 23.3, "resistivity_times_mean_free_path_along_worst_axis_1e-16_ohm_m2": 75.8}, "ground_state": {"method": "r²SCAN", "program": "dft", "energy_above_hull_meV_per_atom": 0, "magnetic_order": "none"}, "notes_on_the_results": {"notes": ["The plasma frequency is 3.11 eV along c, 1.75 along b and 1.44 along a, with a root mean square of 2.22. On their own k-mesh, these sums have 0.31 states per eV and atom at the Fermi level.", "The resistivity times λ is 23.3 × 10⁻¹⁶ Ω m² along c, 60.8 along b and 75.8 along a, with a harmonic mean of 41.3."]}, "run_times": {"this_property": ["r²SCAN single point with band energies, 7 runs (22 atoms, 90 k-points): from 13 s (bands at 32 k-points) to 2.7 min (bands at 488 k-points) on 16 vCPUs, summing to 10 min.", "BoltzTraP2, band interpolation and Boltzmann transport, 4 runs (22 atoms, 10 bands): from 2 s (81 irreducible k-points) to 3 s (488 irreducible k-points) on 4 vCPUs (AMD EPYC), summing to 11 s.", "Together these used 2.7 vCPU-hours."]}}